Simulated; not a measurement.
{"formula": "Y2RhIrSi2", "space_group": "Pmc2_1", "property": "plasma frequency and Fermi velocity", "method": {"name": "r²SCAN", "program": "The DFT code and BoltzTraP2 26.3.1", "known_error": "In our tests on 28 metals, its plasma frequencies missed the measured ones by 13% in the median and were mostly too high, most of all in the magnets Fe and FeSn, at 1.7 and 2.6 times the measured."}, "notes": ["BoltzTraP2 interpolated the bands from 168 irreducible k-points. The sums over the Fermi surface are at 300 K, without spin–orbit coupling. The plasma frequency is Drude's, unscreened. All electrons are taken to have one mean free path λ, which isn't calculated. Correlations that make electrons heavier are left out."], "values": {"plasma_frequency_eV": 2.69, "rms_fermi_velocity_1e5_m_per_s": 3.77, "resistivity_times_mean_free_path_1e-16_ohm_m2": 27.2, "lowest_plasma_frequency_eV": 2.27, "highest_plasma_frequency_eV": 3.13, "resistivity_times_mean_free_path_along_best_axis_1e-16_ohm_m2": 19.6, "resistivity_times_mean_free_path_along_worst_axis_1e-16_ohm_m2": 33.7}, "structure": {"cell": {"a": 4.231, "b": 7.406, "c": 6.875}, "sites": [["Y", "2a", 0, 0.0614, 0.0002], ["Y", "2b", 0.5, 0.4396, 0], ["Rh", "2a", 0, 0.3169, 0.3477], ["Ir", "2b", 0.5, 0.1828, 0.6552], ["Si", "2a", 0, 0.353, 0.7011], ["Si", "2b", 0.5, 0.1412, 0.2992]], "relaxed_in": "r²SCAN", "starting_structure": "a guess, made by putting other elements into another crystal's structure, and relaxing or resizing it with learned potentials"}, "ground_state": {"method": "r²SCAN", "program": "dft", "energy_above_hull_meV_per_atom": 0, "magnetic_order": "none"}, "notes_on_the_results": {"notes": ["The plasma frequency is 3.13 eV along a, 2.59 along b and 2.27 along c, with a root mean square of 2.69. On their own k-mesh, these sums have 0.35 states per eV and atom at the Fermi level.", "The resistivity times λ is 19.6 × 10⁻¹⁶ Ω m² along a, 33.5 along c and 33.7 along b, with a harmonic mean of 27.2."]}, "run_times": {"this_property": ["r²SCAN single point with band energies, 3 runs (12 atoms, 224 k-points): from 15 s (bands at 72 k-points) to 24 s (bands at 320 k-points) on 16 vCPUs (AMD EPYC), summing to 60 s.", "BoltzTraP2, band interpolation and Boltzmann transport, 2 runs (12 atoms): 3 s (7 bands, 72 irreducible k-points) and 4 s (8 bands, 168 irreducible k-points) on 4 vCPUs (AMD EPYC).", "Together these used 16 vCPU-minutes."]}}